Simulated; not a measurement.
{"subject": "Segregation of Si to the Σ19 (116)[1-10] symmetric tilt boundary of Mo (bcc)", "series": ["Guests at the Σ19 (116)[1-10] symmetric tilt boundary of Mo (bcc), in which the guest changes", "Si at the grain boundaries of Mo (bcc), in which the boundary changes", "Si at the Σ19 (116)[1-10] symmetric tilt boundary of bcc metals, in which the host changes"], "method": "Plane-wave PAW r²SCAN, at a cutoff of 450 eV, with no spin–orbit coupling, zero-point energy or entropy. The periodic cell has 108 sites and one guest for every 0.61 nm² of the boundary, 8.2 Å from its images. Its size is fixed, and its second boundary, whose atoms are held, is 14.1 Å away. The learned potential PET-MAD proposed forms at the boundary from 78 starts. r²SCAN relaxed 6 of those forms, mostly the likeliest to be lowest. The perfect crystal, in a cell of 128 sites, was searched likewise. The starts had the guest both on sites and in holes, and an atom that it replaces goes to the perfect crystal. A guest beside a vacancy wasn't tried, and a large one may lie lower there. Relaxations ran to 0.015 eV/Å, looser than the program's default, on 6 k-points with a Gaussian smearing of 0.25 eV. Each energy is a single point on 32 k-points, at a smearing of 0.15 eV, with a search for lower electronic states, extrapolated to no smearing. In those the program solves a few k-points and interpolates to the rest, which isn't its default, and the search's trials take a coarser mesh. The other cells' meshes are about as dense. The other methods are such single points on r²SCAN's lowest structures, scaled to their own volume of Mo: PBEsol (300 eV, lengths × 0.9932) and RPBE (300 eV, lengths × 1.008). Neighbours are an element's atoms up to 1.25 times as far as its nearest. A segregation energy is a form's energy less that of the guest's lowest form in the perfect crystal, so a negative one means that the boundary binds it. Whether the guest would dissolve or precipitate isn't tested.", "known_errors": "In our tests on 14 cases in metals, twice the area moved the lowest segregation energy by 0.04 eV on average (6% of the mean size, and at most 0.20 eV), and the change in the work of separation by 0.05 eV on average (5% of the mean size, and at most 0.39 eV). Harder searches on other potentials found a form over 0.05 eV lower, in the bulk or at the boundary, in none of 40 random cases, and on the faces in 1 of 40.", "lab_check": "This sort missed its lab check, of segregation energies in metals. Differences between guests' enthalpies in one metal were off by 0.43 eV, or 139% of their measured size. The median of three of our higher-energy boundaries stood for a polycrystal. Ours is the lowest site's energy at 0 K, while a measurement is made hot, and averages over many sites.", "clean_boundary": {"method": "r²SCAN", "crystal": "bcc", "sigma": 19, "disorientation_deg": 26.53, "energy_J_m2": 2.155, "excess_volume_A": 0.3, "work_of_separation_J_m2": 4.65, "roomiest_hole_radius_A": 2.23, "roomiest_hole_radius_in_the_bulk_A": 1.76, "repeat_in_coincidence_cells": 1, "found_by": "A search of 2,052 trials on interatomic potentials, ranked by the learned PET-MAD, varied the grains' slide, the boundary's number of atoms and its repeat, at the crystal's composition. r²SCAN relaxed the lowest candidates, and this is the lowest of those that ended soundly, or the simplest that ties with it. Another form lies within 3% of its energy."}, "in_the_perfect_crystal": [{"form": "in place of Mo", "r²SCAN": {"site_without_the_guest": {"neighbours": "14 Mo at a mean 2.91 Å", "Voronoi_volume_A3": 15.6}, "guest_to_neighbours_A": {"Mo": [2.74, 2.74, 2.74, 2.74, 2.74, 2.74, 2.74, 2.74, 3.11, 3.11, 3.11, 3.11, 3.11, 3.11]}, "guest_Voronoi_volume_A3": 15.6, "largest_move_of_the_host_A": 0.04, "guest_Bader_charge_e": -0.56}}], "at_the_boundary": [{"form": "in place of Mo, 0.5 Å from the plane (the tightest site)", "such_places_per_nm2": 3.27, "r²SCAN": {"site_without_the_guest": {"neighbours": "11 Mo at a mean 2.75 Å", "Voronoi_volume_A3": 14.7}, "guest_to_neighbours_A": {"Mo": [2.52, 2.54, 2.56, 2.59, 2.59, 2.61, 2.61, 2.76, 2.76, 3.08, 3.08]}, "guest_Voronoi_volume_A3": 13.9, "largest_move_of_the_host_A": 0.13, "guest_Bader_charge_e": -0.68, "segregation_energy_eV": -1.62}}, {"form": "interstitial, 0.5 Å from the plane", "such_places_per_nm2": 6.54, "r²SCAN": {"nearest_site_of_the_clean_cell_A": 1.68, "guest_to_neighbours_A": {"Mo": [2.5, 2.5, 2.54, 2.55, 2.55, 2.56, 2.7, 2.93]}, "guest_Voronoi_volume_A3": 15.2, "largest_move_of_the_host_A": 1.1, "guest_Bader_charge_e": -0.6, "segregation_energy_eV": -0.91}}, {"form": "interstitial, 0.4 Å from the plane", "such_places_per_nm2": 3.27, "r²SCAN": {"nearest_site_of_the_clean_cell_A": 2.12, "guest_to_neighbours_A": {"Mo": [2.39, 2.45, 2.49, 2.5, 2.52, 2.52, 2.56]}, "guest_Voronoi_volume_A3": 14.1, "largest_move_of_the_host_A": 0.28, "guest_Bader_charge_e": -0.59, "segregation_energy_eV": -0.77}}, {"form": "interstitial, 0.9 Å from the plane", "such_places_per_nm2": 3.27, "r²SCAN": {"nearest_site_of_the_clean_cell_A": 1.95, "guest_to_neighbours_A": {"Mo": [2.37, 2.42, 2.52, 2.52, 2.54, 2.54, 2.58]}, "guest_Voronoi_volume_A3": 14.2, "largest_move_of_the_host_A": 0.43, "guest_Bader_charge_e": -0.57, "segregation_energy_eV": -0.65}}, {"form": "in place of Mo, 1.9 Å from the plane", "such_places_per_nm2": 3.27, "r²SCAN": {"site_without_the_guest": {"neighbours": "13 Mo at a mean 2.88 Å", "Voronoi_volume_A3": 15.7}, "guest_to_neighbours_A": {"Mo": [2.56, 2.63, 2.63, 2.66, 2.66, 2.66, 2.71, 2.77, 2.88, 3.09, 3.09]}, "guest_Voronoi_volume_A3": 15.1, "largest_move_of_the_host_A": 0.21, "guest_Bader_charge_e": -0.59, "segregation_energy_eV": -0.59}}, {"form": "near a site of Mo, whose atom it has pushed into a hole, 1.9 Å from the plane", "such_places_per_nm2": 3.27, "r²SCAN": {"site_without_the_guest": {"neighbours": "11 Mo at a mean 2.99 Å", "Voronoi_volume_A3": 19.6}, "guest_off_that_site_A": 0.9, "guest_to_neighbours_A": {"Mo": [2.35, 2.4, 2.52, 2.52, 2.6, 2.6, 2.62]}, "guest_Voronoi_volume_A3": 14.4, "largest_move_of_the_host_but_for_the_pushed_atom_A": 0.28, "guest_Bader_charge_e": -0.56, "segregation_energy_eV": -0.3}}], "lowest_form": {"segregation_energy_eV": {"r²SCAN": -1.62, "PBEsol": -1.51, "RPBE": -1.49}, "agreement": "The methods agree on the sign. In r²SCAN, PBEsol and RPBE the boundary binds the guest. They span 0.13 eV, or 8% of the largest."}, "cohesion": {"method": "The cell is parted at the weakest cut that was found for the clean boundary (others may be as weak) by 13 Å of vacuum, with a dipole correction, and relaxed. The change in the work of separation is the guest's energy on the faces less that in its lowest form at the boundary (Rice and Wang's measure), so a positive one strengthens it and a negative one embrittles it. This is ideal brittle parting, with no plasticity, and it matters only as far as the guest gathers there. r²SCAN relaxed 3 of the potential's forms on the faces. Some places that would also draw an added Mo atom out of the perfect crystal aren't counted for an added guest.", "lab_check": "This sort passed its lab check, of the sign of a guest's effect on cohesion in metals. Most of those measurements are loose, and the size of the change is unchecked.", "with_the_guest_in_its_lowest_form_on_or_just_under_either_face": {"form": "in place of Mo, in the outermost plane of a face", "r²SCAN": {"site_without_the_guest": {"neighbours": "5 Mo at a mean 2.65 Å"}, "guest_to_neighbours_A": {"Mo": [2.54, 2.57, 2.57, 2.57, 2.82, 2.98, 2.98]}, "largest_move_of_the_host_A": 0.16, "guest_Bader_charge_e": -0.61, "change_in_work_function_eV": 0.1, "segregation_energy_eV": -1.74}, "change_in_work_of_separation_eV_per_guest": {"r²SCAN": -0.12, "PBEsol": -0.04, "RPBE": -0.08}, "at_this_coverage": {"r²SCAN": {"J_m2": -0.03, "percent_of_the_clean_work": -0.7}}, "agreement": "In r²SCAN and RPBE it lowers the work of separation of the boundary. In PBEsol the value is within 0.05 eV of zero. They span 0.08 eV, or 67% of the largest."}, "with_the_guest_left_where_that_cut_finds_it": "the same form"}, "structure": {"about": "The lowest form at the boundary, relaxed in r²SCAN, in Å, from the guest outwards. The boundary is normal to z.", "cell": [[4.456, 6.867, 0.0], [-4.456, 6.867, 0.0], [0.0, 0.0, 28.196]], "atoms": "Si 0.00 0.00 0.00; Mo 0.00 -1.92 1.64; Mo 0.00 -1.99 -1.57; Mo 0.00 2.53 0.38; Mo -2.20 0.31 -1.35; Mo 2.20 0.31 -1.35; Mo 2.22 0.31 1.33; Mo -2.23 0.32 1.33; Mo 0.00 0.66 -2.68; Mo 0.00 0.69 2.68; Mo -2.21 -2.15 0.00; Mo 2.21 -2.15 -0.01; Mo -2.23 2.82 -2.09; Mo 2.23 2.82 -2.09; Mo 2.23 2.84 2.06; Mo -2.23 2.84 2.06; Mo -2.23 -1.58 -3.16; Mo 2.23 -1.58 -3.16; Mo 2.24 -1.52 3.19; Mo -2.24 -1.52 3.19; Mo 0.00 -4.32 0.44; Mo 0.00 3.14 -3.64; Mo 0.00 -1.20 -4.69; Mo 0.00 3.19 3.66; Mo 0.00 -1.14 4.73; Mo 2.22 1.00 -4.24; Mo -2.22 1.00 -4.24; Mo -2.22 1.05 4.25; Mo 2.22 1.05 4.25; Mo 0.00 4.85 -1.59; Mo 0.00 -3.67 3.67; Mo 0.00 4.94 1.65; Mo 0.00 -3.72 -3.65; Mo 0.00 1.33 -5.72; Mo 0.00 1.39 5.73; Mo -2.23 -3.32 5.21; Mo 2.23 -3.32 5.21; Mo -2.23 -3.37 -5.21; Mo 2.23 -3.37 -5.21; Mo 2.22 -0.84 -6.25; Mo -2.22 -0.84 -6.25; Mo -2.22 -0.77 6.27; Mo 2.22 -0.77 6.27; Mo 0.00 -6.16 2.77; Mo 0.00 -6.20 -2.76; Mo 0.00 6.84 -0.04; Mo 0.00 5.67 -4.70; Mo 0.00 -2.95 6.75; Mo 0.00 -3.02 -6.74; Mo 0.00 5.72 4.73; Mo 0.00 3.85 -6.74; Mo 0.00 -0.48 -7.78; Mo -2.23 1.69 -7.28; Mo 2.23 1.69 -7.28; Mo 0.00 3.92 6.75; Mo 0.00 -0.41 7.80; Mo -2.23 1.77 7.31; Mo 2.23 1.77 7.31; Mo 0.00 -5.47 5.76; Mo 0.00 -5.54 -5.75; Mo -2.23 -2.58 8.30; Mo 2.23 -2.58 8.30; Mo 2.23 -2.66 -8.29; Mo -2.23 -2.66 -8.29; Mo 0.00 2.05 -8.83; Mo 0.00 2.12 8.83; Mo -2.23 -0.13 -9.32; Mo 2.23 -0.13 -9.32; Mo -2.23 -0.04 9.36; Mo 2.23 -0.04 9.36; Mo 0.00 -4.75 8.84; Mo 0.00 -2.24 9.79; Mo 0.00 6.38 -7.78; Mo 0.00 -4.82 -8.84; Mo 0.00 -2.31 -9.80; Mo 0.00 6.46 7.80; Mo 0.00 4.55 -9.80; Mo 0.00 4.63 9.79; Mo 0.00 0.24 -10.87; Mo 2.23 2.39 -10.38; Mo -2.23 2.39 -10.38; Mo 0.00 0.35 10.89; Mo -2.23 2.49 10.41; Mo 2.23 2.49 10.41; Mo -2.23 -1.89 11.29; Mo 2.23 -1.89 11.30; Mo -2.23 -1.97 -11.29; Mo 2.23 -1.97 -11.29; Mo 0.00 2.74 -11.97; Mo 0.00 2.83 11.97; Mo -2.23 0.64 -12.41; Mo 2.23 0.64 -12.41; Mo 0.00 -4.04 11.97; Mo 0.00 -4.12 -11.97; Mo 0.00 -6.52 10.89; Mo -2.23 0.78 12.51; Mo 2.23 0.78 12.51; Mo 0.00 -6.63 -10.87; Mo 0.00 -1.52 12.68; Mo 0.00 -1.62 -12.75; Mo 0.00 5.34 12.68; Mo 0.00 5.25 -12.75; Mo 0.00 0.92 14.08; Mo -2.23 3.04 -13.59; Mo 2.23 3.04 -13.59; Mo -2.23 -1.26 14.06; Mo 2.23 -1.26 14.06; Mo 0.00 -5.95 14.08"}, "run_times": ["relaxations with the learned potential PET-MAD, which propose the guest's sites, 3 runs (108 to 128 atoms): 60 to 271 s each on 16 vCPUs (AMD EPYC, Intel Xeon).", "r²SCAN relaxation, 18 runs (108 to 129 atoms): 150 to 942 s each on 8 vCPUs (AMD EPYC, Intel Xeon).", "r²SCAN single point, with a search for lower electronic states, in the DFT code, 2 runs (108 to 128 atoms): 340 to 644 s each on 16 vCPUs (AMD EPYC).", "r²SCAN single point, with a search for lower electronic states, in the DFT code, 9 runs (108 to 128 atoms): 31 to 53 s each on one H200.", "PBEsol stresses of the perfect crystal, for its lattice, in the DFT code (1 atoms): 5 s on 16 vCPUs (AMD EPYC).", "PBEsol single point, with a search for lower electronic states, in the DFT code (128 atoms): 25 s on one H200.", "PBEsol single point, with a search for lower electronic states, in the DFT code (128 atoms): 144 s on 16 vCPUs (AMD EPYC).", "RPBE stresses of the perfect crystal, for its lattice, in the DFT code (1 atoms): 4 s on 16 vCPUs (AMD EPYC).", "RPBE single point, with a search for lower electronic states, in the DFT code (128 atoms): 19 s on one H200.", "RPBE single point, with a search for lower electronic states, in the DFT code (128 atoms): 100 s on 16 vCPUs (AMD EPYC).", "PBEsol single point, with a search for lower electronic states, in the DFT code, 4 runs (108 atoms): 315 to 752 s each on 8 vCPUs (AMD EPYC, Intel Xeon).", "RPBE single point, with a search for lower electronic states, in the DFT code, 4 runs (108 atoms): 326 to 656 s each on 8 vCPUs (AMD EPYC, Intel Xeon)."]}